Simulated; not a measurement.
{"material": "P4/mmm CuAu(101) on R3c LiTaO₃(11-20)", "family": "metals on semiconductors and insulators", "design": {"substrate": "LiTaO3", "film": "CuAu", "fit": 1}, "method": "One abrupt interface between two stoichiometric slabs in vacuum, at 0 K, with the film strained to the substrate. Each crystal was relaxed beforehand in r²SCAN+rVV10 in VASP. The learned potential PET-MAD ranked its faces and endings, and with D3 chose the arrangement, and but for a ferromagnet set the film's thinning and inner displacements and each slab's far face, which DFT holds as they are. r²SCAN+rVV10 in our DFT code (PAW, 480 eV, dipole correction) relaxed up to 6 Å on each side of the interface, and the same atoms of each slab alone, for up to three pairs of endings. The values are those of the pair with the highest work of separation less what its two cuts cost in the potential. Band edges are those of the unstrained bulk crystals in HSE06, plus any spin–orbit shift from r²SCAN in VASP, lined up by the atoms' potentials in each slab's middle, and followed to the interface along any field there.", "check_against_measurements": {"summary": "The barriers were compared with published measurements on 249 pairs, whatever face was measured and with a pair's two barriers related by its measured gap, and were 0.45 eV off for electrons and 0.53 for holes (root mean square), with the largest misses on wide gaps. Their differences between two substrates under one metal beat predicting none, though for electrons only narrowly without the gaps of over 5 eV, but those between two metals on one substrate didn't: they were 0.44 eV off against 0.38, though 70% of those measured at 0.2 eV or more had the right sign. The works were compared with those of 62 pairs, mostly from liquid drops on ceramics or glass and then raised by 28% (the median by which the solid metals' calculated surface energies exceed their liquids' measured surface tensions), and were 0.76 J/m² too high on average, most of all on nitrides, SiC and diamond, and their differences were worse than predicting none (1.04 against 0.54 J/m²). The dipole is unchecked. Where two metals' barriers were calculated to differ by 0.65 eV or more, the measured difference was typically a third of that, so a ranking of metals is the calculation's, and may not hold in real contacts. The 25 electron barriers that were calculated at 0.6 eV or less, with 1.5 eV or more for holes, were 0.5 eV too low on average. About a fifth of the library was added after this comparison: most of its magnets, ordered alloys and semimetals, every crystal of over 24 atoms, and those with Pr, Nd or a noble gas. Eleven electron barriers with those metals, seven of them Cr's, were then 0.77 eV off, or 0.43 without Cr on BN, which was 2.2 eV too low. Three more were stopped unfinished.", "properties": {"electron barrier": {"bar": "missed, with an error in a change of substrate of 0.63 eV, against a bar of 0.40 and 1.31 for predicting no change", "least_change_taken_as_resolved": "0.65 eV"}, "hole barrier": {"bar": "missed, with an error in a change of substrate of 0.80 eV, against a bar of 0.40 and 1.71 for predicting no change", "least_change_taken_as_resolved": "0.8 eV"}}, "failed": {"a barrier's change between two metals on one substrate": "an error of 0.44 eV, against a bar of 0.40 and 0.38 for predicting no change", "work of separation": "an error in a change of 1.04 J/m², against a bar of 0.45 and 0.54 for predicting no change"}}, "warnings": ["Nothing tests whether the two crystals would react, or whether this interface could be grown. Other faces, endings or oxygen contents can give very different values."], "caution": "Some of these results are doubtful; see the notes after them.", "substrate": {"formula": "LiTaO3", "space_group": "R3c", "face": "(11-20)", "cells_in_the_ending": 1, "outer_planes_before_relaxing": "O₂, O at 0.3 Å, Li₂Ta₂ at 1.0 Å, O₂ at 1.8 Å", "hse06_gap_eV": 5.24, "spin_orbit_coupling_included": true, "bare_ionisation_energy_eV": 8.36, "bare_electron_affinity_eV": 3.12}, "film": {"formula": "CuAu", "space_group": "P4/mmm", "face": "(101)", "cells_in_the_ending": 1, "outer_planes_before_relaxing": "CuAu, CuAu at 2.2 Å", "bare_work_function_eV": 4.95}, "fit": "3 cells of CuAu(101) on 1 of LiTaO₃(11-20), with [11-1] along [1-10-1], in 40.6 Å² and 116 atoms; the film is strained by +2.2% and +1.9% in the plane and −1.8% along its normal", "values": {"electron_barrier_eV": 1.34, "hole_barrier_eV": 3.91, "work_of_separation_J_per_m2": 1.28, "shortest_distance_across_A": 1.91, "interface_dipole_eV": 0.5}, "standard_errors": {}, "definitions": {"electron_barrier_eV": "The substrate's conduction edge less the Fermi level.", "hole_barrier_eV": "The Fermi level less the substrate's valence edge.", "work_of_separation_J_per_m2": "The energy to part the interface into two relaxed slabs, with the film still strained.", "shortest_distance_across_A": "The shortest distance between an atom of the substrate and one of the film.", "interface_dipole_eV": "How far joining raises the film's levels against the substrate's, from where a common vacuum level puts them."}, "search": ["the learned potential PET-MAD, with D3's dispersion, relaxed 32 placings of 2 pairs of endings, and has a work of separation of 1.35 J/m² for this one", "LiTaO₃ ends, before relaxing and in one cell of its face, in O₂, O at 0.3 Å, Li₂Ta₂ at 1.0 Å, O₂ at 1.8 Å", "CuAu ends, before relaxing and in one cell of its face, in CuAu, CuAu at 2.2 Å"], "other_endings": ["in the same DFT with LiTaO₃ ending in O, O at 0.7 Å, O at 1.0 Å, Li₂Ta₂ at 1.6 Å, which ranks 0.23 J/m² behind: electron barrier 1.24 eV, hole barrier 4.01 eV, dipole −0.09 eV and work of separation 1.04 J/m²"], "bonding": "shortest distance across 1.91 Å (Cu–O, the film's atom first); contacts within 1.17 times their covalent radii and 0.7 Å of both atoms' shortest: Cu–O 7.4 per nm² at 1.91–2.04 Å, Au–Ta 4.9 per nm² at 2.86–3.17 Å, Au–Li 2.5 per nm² at 2.90 Å", "structure": {"cell_A": [[5.454, 0.0, 0.0], [0.66, 7.446, 0.0], [0.0, 0.0, 46.08]], "symbols": "O O O Li Li Ta Ta O O O O O O Li Li Ta Ta O O O O O O Li Li Ta Ta O O O O O O Li Li Ta Ta O O O O O O Li Li Ta Ta O O O O O O Li Li Ta Ta O O O O O O Li Li Ta Ta O O O O O O Li Li Ta Ta O O O Cu Au Cu Au Cu Au Cu Au Cu Au Cu Au Cu Au Cu Au Cu Au Cu Au Cu Au Cu Au Cu Au Cu Au Cu Au Cu Au Cu Au Cu Au", "substrate_atoms": 80, "positions_from_the_learned_potential_A": [[1.46, 1.0, 6.83], [3.68, 5.32, 6.93], [5.58, 3.39, 7.06], [2.63, 3.69, 7.53], [3.29, 7.17, 7.52], [5.25, 5.17, 7.85], [5.5, 1.57, 7.74], [5.44, 7.13, 7.89], [3.5, 2.04, 8.6], [1.66, 4.83, 8.77], [4.47, 4.71, 9.48], [0.75, 1.89, 9.43], [2.9, 7.15, 9.64], [0.18, 0.11, 10.45], [0.43, 3.65, 10.38], [2.66, 1.63, 10.22], [2.77, 5.36, 10.3], [2.5, 3.41, 10.94], [1.07, 5.75, 11.24], [4.1, 1.02, 11.28], [1.32, 1.06, 11.86], [3.78, 5.69, 11.96], [5.24, 3.43, 12.22], [3.09, 3.74, 12.87], [2.76, 0.02, 12.87], [5.59, 5.35, 12.87], [5.26, 1.63, 12.87], [5.57, 7.15, 13.53], [3.44, 1.98, 13.78], [1.66, 4.75, 13.87], [4.39, 4.75, 14.43], [0.72, 1.98, 14.52], [2.84, 7.15, 14.78], [0.03, 0.02, 15.43], [0.36, 3.74, 15.43], [2.53, 1.63, 15.43], [2.86, 5.35, 15.43], [2.51, 3.43, 16.08], [1.05, 5.71, 16.34], [4.06, 1.03, 16.42], [1.33, 1.03, 16.99], [3.77, 5.71, 17.08], [5.24, 3.43, 17.33], [3.09, 3.74, 17.99], [2.76, 0.02, 17.99], [5.59, 5.35, 17.99], [5.26, 1.63, 17.99], [5.57, 7.15, 18.64], [3.44, 1.98, 18.89], [1.66, 4.75, 18.98], [4.39, 4.75, 19.55], [0.72, 1.98, 19.63], [2.84, 7.15, 19.89], [0.03, 0.02, 20.54], [0.36, 3.74, 20.54], [2.53, 1.63, 20.54], [2.86, 5.35, 20.54], [2.51, 3.43, 21.2], [1.06, 5.71, 21.5], [4.06, 1.04, 21.56], [1.35, 1.02, 22.14], [3.77, 5.69, 22.21], [5.26, 3.43, 22.48], [3.11, 3.77, 23.03], [3.46, 7.45, 23.05], [5.53, 5.36, 23.12], [5.31, 1.63, 23.1], [5.54, 7.17, 23.75], [3.42, 2.05, 23.94], [1.71, 4.75, 24.05], [4.39, 4.79, 24.71], [0.67, 1.96, 24.81], [2.84, 7.18, 25.06], [5.96, 7.39, 25.68], [5.72, 3.8, 25.76], [2.6, 1.64, 25.53], [2.68, 5.34, 25.62], [2.46, 3.41, 26.31], [1.01, 5.7, 26.43], [4.05, 1.07, 26.51], [4.52, 1.11, 39.19], [1.83, 1.14, 39.25], [1.31, 2.55, 37.08], [0.18, 0.07, 37.04], [5.16, 1.52, 34.9], [2.43, 1.52, 34.9], [2.0, 3.0, 32.74], [0.88, 0.51, 32.74], [0.43, 1.95, 30.62], [3.14, 1.99, 30.56], [2.54, 3.4, 28.37], [1.44, 0.89, 28.45], [1.32, 6.08, 39.19], [4.09, 6.1, 39.25], [2.9, 0.07, 37.08], [2.44, 5.04, 37.04], [1.96, 6.49, 34.9], [4.69, 6.49, 34.9], [3.6, 0.52, 32.72], [3.12, 5.49, 32.75], [2.7, 6.92, 30.56], [5.41, 6.93, 30.55], [4.19, 0.85, 28.42], [3.7, 5.82, 28.34], [2.92, 3.6, 39.19], [5.69, 3.62, 39.25], [5.16, 5.04, 37.08], [4.04, 2.56, 37.04], [3.56, 4.0, 34.9], [0.83, 4.0, 34.9], [5.84, 5.49, 32.74], [4.73, 3.0, 32.74], [4.23, 4.51, 30.6], [1.53, 4.46, 30.58], [0.98, 5.86, 28.37], [5.24, 3.35, 28.55]], "relaxed_positions_A": [[1.46, 1.0, 6.83], [3.68, 5.32, 6.93], [5.58, 3.39, 7.06], [2.63, 3.69, 7.53], [3.29, 7.17, 7.52], [5.25, 5.17, 7.85], [5.5, 1.57, 7.74], [5.44, 7.13, 7.89], [3.5, 2.04, 8.6], [1.66, 4.83, 8.77], [4.47, 4.71, 9.48], [0.75, 1.89, 9.43], [2.9, 7.15, 9.64], [0.18, 0.11, 10.45], [0.43, 3.65, 10.38], [2.66, 1.63, 10.22], [2.77, 5.36, 10.3], [2.5, 3.41, 10.94], [1.07, 5.75, 11.24], [4.1, 1.02, 11.28], [1.32, 1.06, 11.86], [3.78, 5.69, 11.96], [5.24, 3.43, 12.22], [3.09, 3.74, 12.87], [2.76, 0.02, 12.87], [5.59, 5.35, 12.87], [5.26, 1.63, 12.87], [5.57, 7.15, 13.53], [3.44, 1.98, 13.78], [1.66, 4.75, 13.87], [4.39, 4.75, 14.43], [0.72, 1.98, 14.52], [2.84, 7.15, 14.78], [0.03, 0.02, 15.43], [0.36, 3.74, 15.43], [2.53, 1.63, 15.43], [2.86, 5.35, 15.43], [2.51, 3.43, 16.08], [1.05, 5.71, 16.34], [4.06, 1.03, 16.42], [1.33, 1.03, 16.99], [3.77, 5.71, 17.08], [5.24, 3.43, 17.33], [3.09, 3.74, 17.99], [2.76, 0.02, 17.99], [5.59, 5.35, 17.99], [5.26, 1.63, 17.99], [5.57, 7.15, 18.64], [3.44, 1.98, 18.89], [1.66, 4.75, 18.98], [4.39, 4.75, 19.55], [0.72, 1.98, 19.63], [2.84, 7.15, 19.89], [0.03, 0.02, 20.54], [0.36, 3.74, 20.54], [2.53, 1.63, 20.54], [2.86, 5.35, 20.54], [2.51, 3.43, 21.2], [1.05, 5.7, 21.47], [4.06, 1.05, 21.54], [1.35, 1.02, 22.12], [3.78, 5.7, 22.18], [5.26, 3.43, 22.46], [3.11, 3.79, 23.07], [3.45, 7.44, 23.07], [5.56, 5.35, 23.13], [5.3, 1.63, 23.11], [5.55, 7.17, 23.74], [3.42, 2.03, 23.94], [1.7, 4.75, 24.06], [4.37, 4.8, 24.68], [0.69, 1.96, 24.78], [2.84, 7.18, 25.1], [6.03, 7.41, 25.65], [5.73, 3.81, 25.74], [2.62, 1.63, 25.56], [2.7, 5.34, 25.69], [2.47, 3.41, 26.3], [1.0, 5.69, 26.4], [4.11, 1.1, 26.48], [4.49, 1.11, 39.17], [1.8, 1.14, 39.24], [1.28, 2.55, 37.06], [0.15, 0.07, 37.02], [5.13, 1.52, 34.88], [2.4, 1.52, 34.88], [2.0, 3.0, 32.71], [0.87, 0.51, 32.73], [0.47, 1.95, 30.61], [3.18, 2.01, 30.53], [2.55, 3.39, 28.34], [1.46, 0.9, 28.42], [1.29, 6.08, 39.17], [4.06, 6.1, 39.24], [2.87, 0.07, 37.06], [2.41, 5.04, 37.02], [1.93, 6.49, 34.88], [4.66, 6.49, 34.88], [3.6, 0.52, 32.7], [3.11, 5.49, 32.75], [2.73, 6.93, 30.56], [5.44, 6.94, 30.52], [4.21, 0.87, 28.38], [3.73, 5.82, 28.31], [2.89, 3.59, 39.17], [5.65, 3.62, 39.24], [5.13, 5.03, 37.06], [4.0, 2.56, 37.02], [3.53, 4.0, 34.88], [0.8, 4.0, 34.88], [5.84, 5.49, 32.72], [4.73, 3.01, 32.73], [4.25, 4.54, 30.61], [1.56, 4.48, 30.56], [1.01, 5.86, 28.34], [5.26, 3.36, 28.57]], "largest_force_eV_per_A": 0.06}, "notes_on_the_results": {"known_limit": "Against measurements of liquid metals on crystals with a gap, this method's works of separation did worse than predicting no change. They are those of ideal, clean faces, and can be many times the measured ones, above all on diamond, SiC and nitrides. Where a line on other endings gives only their values, their warnings weren't printed. Such an ending may have a field, charge in its bands, next to no gap or rearranged atoms, as about half of those in a test of junctions did. Our DFT code often warns that a k-mesh, which is shifted off Γ, lacks the crystal's symmetry. For 107 bulk crystals with that warning, the HSE06 gaps were within 0.1 eV of VASP's. Its effect on the slabs is untested. "}, "run_times": ["structure search with the learned potential PET-MAD and D3 (116 atoms): 280 s on 16 vCPUs (AMD EPYC).", "r²SCAN+rVV10 potentials and edges of a bulk crystal in our DFT code (10 atoms): 17 s on 16 vCPUs (Intel Xeon).", "HSE06 band edges of a bulk crystal in our DFT code (10 atoms): 10 s on 16 vCPUs (AMD EPYC).", "r²SCAN+rVV10 relaxation of a slab in our DFT code, 5 runs (36 to 116 atoms): 39 to 364 s each on 16 vCPUs (AMD EPYC).", "r²SCAN+rVV10 single point of a slab in our DFT code, 5 runs (36 to 116 atoms): 42 to 1,248 s each on 16 vCPUs (AMD EPYC, Intel Xeon)."]}